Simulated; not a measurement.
{"reaction": "Ti(N(CH3)2)4 + SiH4 → Ti(N(CH3)2)3(SiH3) + HN(CH3)2", "what": "Silylation in the gas: the SiH3 of SiH4 takes the place of N(CH3)2 on Ti, and that leaves with its H.", "about": "One reaction of two uncharged molecules in the gas. The first is a precursor for atomic layer or chemical vapour deposition, a fragment of one or the product of its earlier exchanges, and the other a co-reactant, etchant, by-product or radical that it may meet. Such reactions run where doses overlap, and are only analogues of those on a surface. The reaction was listed by rule, so the same pair may react faster in another way, and its molecules may never have been made. Each is taken as a monomer, though some, such as BH3 and many of Al's, dimerise. Formulas show which atoms are joined, and no multiple bonds.", "method": {"program": "PySCF 2.15.1, in Gaussian basis sets with density fitting. Elements beyond Kr have scalar-relativistic core potentials, and lighter ones no relativity.", "search": "The learned potential OrbMol-v2 searched each molecule's shapes, conformers and spins. It sought the path from random guesses with the bonds half made, and by drawing the free molecules together, and followed each saddle down on both sides. Isomers of one complex are taken to interconvert freely.", "structures": "The lowest few forms of each molecule and the lowest path's saddles were relaxed in ωB97X-D3(BJ), in def2-TZVP with def2-SVP on C and H. So were that path's intermediates, and the reactants' complex and the deepest one where the potential binds them by over 34 kJ/mol, in one whole spin. That functional also gave the harmonic vibrations (by finite differences), the dipoles, the Mayer bond orders and the Hirshfeld charges, whose free atoms are spherical, spin-restricted Hartree–Fock ones.", "energies": "Single points on those structures in def2-TZVPD, with no counterpoise correction. ωB97M-V is the main method, and each molecule has the spin that is lowest in it. Open shells are unrestricted, and so is a singlet saddle, pair's complex or molecule with a partly filled d shell, where ωB97X-D3(BJ) finds that lower. Those states were tested for stability only in that functional, from which the others start. The d⁰ molecules of Cr, Ru and Os were tested too, unless a doubt says otherwise, but are taken as open shells only where all four functionals prefer that by 8 kJ/mol or more, since exact exchange favours it. Other singlet molecules are restricted and untested. r²SCAN has no exact exchange, and usually puts barriers too low. Spin–orbit coupling is left out, but for the levels of free O, OH and halogen atoms, which are from separate first-order PBE0 runs in our DFT code.", "thermal_terms": "Ideal gases at 1 bar, of rigid rotors with unscaled harmonic vibrations, each in one conformer. The entropy of modes under about 100 cm⁻¹ is damped by Grimme's formula. All the methods share these terms.", "rates": "Transition-state theory from the free reactants over each saddle, with Eckart's tunnelling. That is in series with their meeting, as hard spheres 5 Å across, and with the products' parting, by detailed balance with such a meeting (or for a single product, with its falling apart at kT/h). They're forward rates, in the limit of high pressure, with any complex in a steady state. An error of 10 kJ/mol changes one eightfold at 300 °C. The shared entropies' error can be tenfold too, and isn't in the spread."}, "known_errors": ["Against measurements on small molecules, ωB97M-V missed three of our five marks. Its reaction enthalpies are off by 7 kJ/mol on average (8%) in 27 cases with no transition metal, which passed, and by 20 (24%) in 14 with one, which missed. Its 16 rates of abstraction are off threefold on average, which passed. Its 12 other rates are off twentyfold, and their changes between like cases by 106%, which missed. The worst are its only two of transition metals: Ti(NMe2)4 with NH3 is ten million times too slow, for no known reason, and Fe(CO)4 with H2, which changes spin, 20,000 times too fast. Its 20 activation energies are off by 7 kJ/mol (42%), which missed. In that order CCSD(T), which lacks that Ti case, is off by 6%, 16%, elevenfold, eightfold and 21%. Four more cases have no calculated rate. Nearly all the rates are of silanes and germanes, and none is of Mo, W, Ru, Rh or Ir, nor of an exchange between centres, a silylation, an addition to an oxo or a transfer of O.", "In 47 random cases with a rate, most of them small, a separate search from other random starts gave one over ten times higher in 1 (2%), by 300,000 times, and over ten times lower in 2.", "DFT refines only the potential's lowest saddle for a stage, unless that fails. "], "molecules": {"Ti(N(CH3)2)4": {"spin": "singlet", "reacting_bonds": ["Ti–N 1.90 Å, order 0.96"], "dipole_D": 0.0, "symmetry_number": 2}, "SiH4": {"spin": "singlet", "reacting_bonds": ["H–Si 1.48 Å, order 0.96"], "dipole_D": 0.0, "symmetry_number": 12}, "Ti(N(CH3)2)3(SiH3)": {"spin": "singlet", "reacting_bonds": ["Ti–Si 2.58 Å, order 0.87"], "dipole_D": 3.65, "symmetry_number": 3}, "HN(CH3)2": {"spin": "singlet", "reacting_bonds": ["H–N 1.01 Å, order 0.98"], "dipole_D": 1.07, "symmetry_number": 1}}, "reaction_enthalpy_at_298_K_kJ_mol": {"ωB97M-V": 79.3, "PW6B95-D3(BJ)": 72.4, "PBE0-D3(BJ)": 70.2, "r²SCAN-D4": 82.6, "range": "12.4 kJ/mol, 16% of their mean size", "signs": "agree"}, "of_which_zero_point_kJ_mol": 12.6, "reaction_entropy_at_298_K_J_mol_K": 27.8, "ωB97M-V_reaction_free_energy_at_1_bar_kJ_mol": {"100 °C": 68.4, "200 °C": 64.8, "300 °C": 61.1, "400 °C": 57.4}, "paths": [{"whole_spin": "singlet", "tries": 224, "path": "The lowest found. A lower one may exist.", "stages": [{"saddle_between": "the reactants' complex and the products' complex, by descents in DFT", "imaginary_mode_cm-1": "76i", "enthalpy_over_the_free_reactants_at_298_K_kJ_mol": {"ωB97M-V": 122.9, "PW6B95-D3(BJ)": 114.1, "PBE0-D3(BJ)": 105.1, "r²SCAN-D4": 115.6, "range": "17.8 kJ/mol, 16% of their mean size", "signs": "agree"}, "of_which_zero_point_kJ_mol": 11.6, "entropy_at_298_K_J_mol_K": -149.3, "parting": ["Ti–N 2.14 Å, order 0.51", "H–Si 2.20 Å, order 0.51"], "forming": ["Ti–Si 3.79 Å, order 0.12", "H–N 1.10 Å, order 0.66"], "charge_on_the_first_reactants_atoms_e": 0.47, "structure_Å": "Ti 0.00 0.00 0.00; C 2.80 -0.83 0.76; H 3.58 -1.20 0.07; H 2.96 0.25 0.90; H 2.93 -1.33 1.74; N 1.48 -1.08 0.22; C 1.18 -2.49 0.01; H 0.15 -2.61 -0.37; H 1.86 -2.93 -0.73; H 1.25 -3.05 0.96; C -1.69 0.65 -2.16; H -2.51 0.01 -2.53; H -1.46 1.39 -2.95; H -2.07 1.21 -1.29; N -0.52 -0.13 -1.79; C 0.05 -0.87 -2.90; H -0.68 -1.59 -3.31; H 0.94 -1.41 -2.57; H 0.35 -0.19 -3.72; C 0.85 2.02 1.71; H 0.85 1.08 2.30; H 0.19 2.74 2.24; H 1.88 2.43 1.73; N 0.39 1.78 0.35; C 0.37 2.97 -0.47; H -0.33 3.73 -0.07; H 0.05 2.72 -1.50; H 1.37 3.44 -0.53; C -2.59 -1.61 0.50; H -1.96 -2.48 0.27; H -3.36 -1.94 1.21; H -3.08 -1.28 -0.43; N -1.76 -0.55 1.07; C -2.56 0.57 1.59; H -3.02 1.15 0.77; H -1.91 1.24 2.17; H -3.36 0.20 2.26; Si 0.25 -1.46 3.49; H 1.05 -2.73 3.26; H -0.23 -1.71 4.91; H -1.21 -0.94 1.93; H 1.41 -0.51 3.78"}], "lowest_complexes_found": [{"what": "the reactants' complex", "enthalpy_over_the_free_reactants_at_298_K_kJ_mol": {"ωB97M-V": -10.5, "PW6B95-D3(BJ)": -13.9, "PBE0-D3(BJ)": -10.3, "r²SCAN-D4": -7.3, "range": "6.6 kJ/mol, 63% of their mean size", "signs": "agree"}, "entropy_at_298_K_J_mol_K": -109.8, "parting": ["Ti–N 1.90 Å, order 0.94", "H–Si 1.48 Å, order 0.94"], "forming": ["Ti–Si 4.15 Å, order 0.03", "H–N 2.89 Å, order 0.00"], "charge_on_the_first_reactants_atoms_e": 0.02}, {"what": "the products' complex", "enthalpy_over_the_free_reactants_at_298_K_kJ_mol": {"ωB97M-V": 40.3, "PW6B95-D3(BJ)": 35.5, "PBE0-D3(BJ)": 32.6, "r²SCAN-D4": 45.1, "range": "12.5 kJ/mol, 33% of their mean size", "signs": "agree"}, "entropy_at_298_K_J_mol_K": -151.7, "parting": ["Ti–N 2.37 Å, order 0.29", "H–Si 3.09 Å, order 0.00"], "forming": ["Ti–Si 2.59 Å, order 0.87", "H–N 1.02 Å, order 0.94"], "charge_on_the_first_reactants_atoms_e": 0.12}]}], "rates": {"°C": [100, 200, 300, 400], "log10_rate_constant_cm3_per_molecule_and_s": {"ωB97M-V": [-31.4, -27.5, -24.9, -23.1], "PW6B95-D3(BJ)": [-30.1, -26.5, -24.1, -22.4], "PBE0-D3(BJ)": [-28.9, -25.5, -23.3, -21.7], "r²SCAN-D4": [-30.3, -26.7, -24.2, -22.5], "range": [2.5, 2.0, 1.6, 1.4]}, "ωB97M-V_log10_chance_per_collision": [-22.0, -18.2, -15.6, -13.8], "ωB97M-V_limited_at_300_°C_by": "a saddle", "ωB97M-V_tunnelling_factor_at_the_highest_saddle": [1.0, 1.0, 1.0, 1.0]}, "run_times": ["search over shapes, conformers and spins, with the learned potential OrbMol-v2, 2 runs (32 to 37 atoms): 111 to 112 s each on 16 vCPUs (AMD EPYC, Intel Xeon).", "ωB97X-D3(BJ) relaxations and vibrations, and single points in four functionals, in PySCF, 2 runs (32 to 37 atoms): 2,626 to 5,897 s each on 16 vCPUs (AMD EPYC, Intel Xeon).", "search over shapes, conformers and spins, with the learned potential OrbMol-v2, 2 runs (5 to 10 atoms): 13 to 25 s each on 4 vCPUs (AMD EPYC, Intel Xeon).", "ωB97X-D3(BJ) relaxations and vibrations, and single points in four functionals, in PySCF, 2 runs (5 to 10 atoms): 24 to 95 s each on 4 vCPUs (AMD EPYC).", "search for a reaction's path, with the learned potential OrbMol-v2, 2 runs (42 atoms): 1,765 to 3,566 s each on 16 vCPUs (AMD EPYC, Intel Xeon).", "ωB97X-D3(BJ) saddle search and vibrations, and single points in four functionals, in PySCF, 2 runs (42 atoms): 4,702 to 17,832 s each on 32 vCPUs (AMD EPYC).", "ωB97X-D3(BJ) relaxation of a complex, its vibrations, and single points in four functionals, in PySCF, 2 runs (42 atoms): 5,772 to 10,798 s each on 32 vCPUs (AMD EPYC, Intel Xeon)."]}